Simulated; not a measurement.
{"formula": "La4C5", "space_group": "Pbam", "property": "plasma frequency and Fermi velocity", "method": {"name": "r²SCAN", "program": "The DFT code and BoltzTraP2 26.3.1", "known_error": "In our tests on 28 metals, its plasma frequencies missed the measured ones by 13% in the median and were mostly too high, most of all in the magnets Fe and FeSn, at 1.7 and 2.6 times the measured."}, "notes": ["BoltzTraP2 interpolated the bands from 276 irreducible k-points. The sums over the Fermi surface are at 300 K, without spin–orbit coupling. The plasma frequency is Drude's, unscreened. All electrons are taken to have one mean free path λ, which isn't calculated. Correlations that make electrons heavier are left out."], "structure": {"cell": {"a": 7.048, "b": 12.71, "c": 3.987}, "sites": [["La", "4g", 0.1119, 0.1979, 0], ["La", "4h", 0.2495, 0.9598, 0.5], ["C", "2a", 0, 0, 0], ["C", "4h", 0.0954, 0.6653, 0.5], ["C", "4h", 0.1371, 0.7656, 0.5]], "relaxed_in": "r²SCAN", "starting_structure": "a guess, made by putting other elements into another crystal's structure, and relaxing or resizing it with learned potentials"}, "values": {"plasma_frequency_eV": 2.65, "rms_fermi_velocity_1e5_m_per_s": 3.42, "resistivity_times_mean_free_path_1e-16_ohm_m2": 25.4, "lowest_plasma_frequency_eV": 2.15, "highest_plasma_frequency_eV": 2.87, "resistivity_times_mean_free_path_along_best_axis_1e-16_ohm_m2": 19.6, "resistivity_times_mean_free_path_along_worst_axis_1e-16_ohm_m2": 35.1}, "ground_state": {"method": "r²SCAN", "program": "dft", "energy_above_hull_meV_per_atom": 4, "magnetic_order": "none"}, "notes_on_the_results": {"notes": ["The plasma frequency is 2.87 eV along c, 2.86 along b and 2.15 along a, with a root mean square of 2.65. On their own k-mesh, these sums have 0.46 states per eV and atom at the Fermi level.", "The resistivity times λ is 19.6 × 10⁻¹⁶ Ω m² along c, 25.8 along b and 35.1 along a, with a harmonic mean of 25.4."]}, "run_times": {"this_property": ["r²SCAN single point with band energies, 5 runs (18 atoms, 150 k-points): from 14 s (bands at 50 k-points) to 34 s (bands at 320 k-points) on 16 vCPUs (AMD EPYC), summing to 2.1 min.", "BoltzTraP2, band interpolation and Boltzmann transport, 3 runs (18 atoms, 7 bands): from 2 s (276 irreducible k-points) to 3 s (120 irreducible k-points) on 4 vCPUs (AMD EPYC), summing to 8 s.", "Together these used 35 vCPU-minutes."]}}